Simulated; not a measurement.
{"series": "Adsorption of C4F6 on Si(111)", "what_changes": "how the surface is ended", "about": "These values are gathered from the members' own records, and the series may have further members that aren't given here. A pair of members is compared in the methods that have both. The methods disagree on it if two put it in opposite orders, each by more than any stated margin, and it's otherwise too close to tell if one is within that margin. Signs are counted likewise. A percentage is null where the mean size is within the margin. Agreement between methods doesn't show that they're right.", "quantities": [{"quantity": "adsorption energy, in eV", "methods_and_checks": ["Plane-wave PAW DFT, with one adsorbate in a periodic slab's cell. A learned potential proposed the poses, r²SCAN+rVV10 relaxed the best, and the other functionals took its lowest structure, which they relaxed again on metals and left as it was elsewhere, so another form may be lower in them. Each value is for the lowest structure found in which the adsorbate stays whole, counted from the clean slab and the free adsorbate, and is negative for binding. A member that reacted in every start, or in effect in its lowest structure, is missing. Reactions weren't searched for and no barrier was calculated, so a member with no remark on a lower product may be only metastable too. Members can also differ in their cell, as each one's coverage shows, and unlike surfaces in their slab's thickness and in how fully they're ended."], "members": [{"member": "Si(111), with one CH₃ on each top Si atom", "note": "0.9 per nm²; no bond to the surface; its class is unchecked against measurements", "r²SCAN+rVV10": -0.37, "rev-vdW-DF2": -0.29, "RPBE-D3": -0.24, "HSE06-D3": -0.28, "ωB97M-V": -0.37}, {"member": "Si(111), with one Cl on each top Si atom", "note": "0.9 per nm²; no bond to the surface; its class is unchecked against measurements", "r²SCAN+rVV10": -0.34, "rev-vdW-DF2": -0.27, "RPBE-D3": -0.21, "HSE06-D3": -0.27, "ωB97M-V": -0.33}, {"member": "Si(111), with one H on each top Si atom", "note": "0.9 per nm²; no bond to the surface; its class is unchecked against measurements", "r²SCAN+rVV10": -0.3, "rev-vdW-DF2": -0.28, "RPBE-D3": -0.23, "HSE06-D3": -0.3, "ωB97M-V": -0.33}], "agreement": {"margin": 0.05, "all methods": {"on_each_member's_sign": {"agree": 3, "disagree": 0}, "on_each_pair's_order": {"agree": 0, "disagree": 0, "too_close_to_tell": 3}}, "rev-vdW-DF2 against r²SCAN+rVV10": {"on_each_member's_sign": {"agree": 3, "disagree": 0}, "on_each_pair's_order": {"agree": 0, "disagree": 0, "too_close_to_tell": 3}, "mean_difference": 0.0567, "mean_absolute_difference_as_percent_of_the_mean_size": 16.8, "mean_absolute_difference_in_changes_between_members_as_percent_of_their_mean_size": null}, "RPBE-D3 against r²SCAN+rVV10": {"on_each_member's_sign": {"agree": 3, "disagree": 0}, "on_each_pair's_order": {"agree": 0, "disagree": 0, "too_close_to_tell": 3}, "mean_difference": 0.11, "mean_absolute_difference_as_percent_of_the_mean_size": 32.7, "mean_absolute_difference_in_changes_between_members_as_percent_of_their_mean_size": null}, "HSE06-D3 against r²SCAN+rVV10": {"on_each_member's_sign": {"agree": 3, "disagree": 0}, "on_each_pair's_order": {"agree": 0, "disagree": 0, "too_close_to_tell": 3}, "mean_difference": 0.0533, "mean_absolute_difference_as_percent_of_the_mean_size": 15.8, "mean_absolute_difference_in_changes_between_members_as_percent_of_their_mean_size": null}, "ωB97M-V against r²SCAN+rVV10": {"on_each_member's_sign": {"agree": 3, "disagree": 0}, "on_each_pair's_order": {"agree": 0, "disagree": 0, "too_close_to_tell": 3}, "mean_difference": -0.00667, "mean_absolute_difference_as_percent_of_the_mean_size": 4.0, "mean_absolute_difference_in_changes_between_members_as_percent_of_their_mean_size": null}}}]}